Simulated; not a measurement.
{"title": "Diffusion of Ir through NiSi₂, as an interstitial", "series": ["Guests in NiSi₂, between the sites", "Ir in silicides, between the sites"], "method": "Plane-wave PAW DFT in our DFT code, in a neutral periodic cell of the ideal crystal, of fixed size, at 0 K, with no zero-point energy or spin–orbit coupling. The learned potentials PET-MAD-S 1.6 and PET-OMat-S 1.0 proposed starting structures, and give none of the values. r²SCAN relaxed them with quicker settings: a 2×2×2 k-mesh, a smearing of 0.2 eV, coarser grids, larger cores for a host's late metals, and plane waves that fade out around 390 eV. r²SCAN's energies are single points at those structures, on a 5×5×5 mesh (interpolated from a coarser one) with that cutoff at 570 eV and a search for lower electronic and magnetic states, and are extrapolated from a smearing of 0.1 eV to none. PBEsol, RPBE and optB86b-vdW gave single points on the coarse mesh, with spin only where r²SCAN has moments and with those structures stretched to each one's own lattice, and take r²SCAN's correction for the mesh.", "search": "As the barrier was high, each potential led a search of its own. In the one that is kept, the potential found 14 forms and tried 76 paths between them. Over both, r²SCAN made 41 relaxations, screened the saddles that could matter by single points, and made 10 climbing-image elastic bands, from bent starts. No saddle's vibrations were calculated. The search lets the guest push out a host atom that stays near, but adds no other defect to the ideal crystal. This is diffusion through the perfect lattice, while in a real film grain boundaries are often much faster.", "definitions": "The migration barrier is the highest saddle of the lowest path found on which the guest can travel without end, over the defect's lowest form. The highest saddle over the guest's own element is the solution energy plus the barrier. The guest comes from face-centred cubic Ir. A relaxation volume is by how much the defect would swell a free crystal, and directions are on the conventional cell's three axes.", "known_errors": "Interstitials' barriers in compounds haven't been checked against measurements. In tests, a final mesh 1.6 times as dense moved 9 barriers by 0.01 eV on average (0.4% of their size, and 0.03 eV at most), and 21 vacancies' formation energies by 0.03 eV on average (1.4% of their size, and 0.13 eV at most). Cells of twice the size moved 14 barriers by 0.09 eV on average (3.0% of their size, and 0.39 eV at most), and 12 vacancies' formation energies by 0.07 eV on average (2.3% of their size, and 0.29 eV at most). VASP in our DFT code's place moved 7 barriers by 0.01 eV on average (0.3% of their size, and 0.02 eV at most), and 4 vacancies' formation energies by 0.01 eV on average (0.3% of their size, and 0.02 eV at most). The search can miss a lower path or form. Of 53 routes that a test searched again, twice as hard and with other potentials, 4 ended with a saddle or a resting form over 0.1 eV lower, and 2 with one that much higher, by up to 23% of the barrier. ", "host": {"name": "NiSi₂", "structure": "fluorite", "space_group": "Fm-3m (225)", "r²SCAN lattice constants, Å": [5.386, 5.386, 5.386], "r²SCAN bulk modulus, GPa": 161, "supercell": "192 sites, at least 15.23 Å from their images", "formation energy, eV per atom": {"r²SCAN": -0.35, "PBEsol": -0.45, "RPBE": -0.31, "optB86b-vdW": -0.33}, "r²SCAN mean Bader charges, e": {"Ni": -0.97, "Si": 0.49}, "r²SCAN chemical potentials, in eV from the pure elements'": {"Ni-rich (where Si vacancies cost nothing)": {"Ni": -0.71, "Si": -0.17}, "Si-rich": {"Ni": -1.05, "Si": 0.0}}}, "values": {"migration barrier, eV": {"r²SCAN": 3.51, "PBEsol": 3.25, "RPBE": 3.02, "optB86b-vdW": 3.07}, "solution energy, eV": {"r²SCAN": 0.17, "PBEsol": 0.11, "RPBE": 0.1, "optB86b-vdW": 0.23}, "highest saddle over the guest's own element, eV": {"r²SCAN": 3.68, "PBEsol": 3.36, "RPBE": 3.12, "optB86b-vdW": 3.3}, "directions": "That barrier is for travel in all three dimensions.", "agreement": "r²SCAN, PBEsol, RPBE and optB86b-vdW put the migration barrier from 3.02 to 3.51 eV, a spread of 14% of r²SCAN's value."}, "rates": {"about": "Each is log₁₀ of a rate in s⁻¹, as ν exp(−E/kT) with that functional's energy. ν is 2.8 THz, the frequency in a sine-shaped well of the limiting hop's r²SCAN height, length and mass. That leaves out the entropy and the number of equivalent hops, which can add two or more decades, and an error of 0.1 eV is 0.75 decades at 400 °C.", "one interstitial's passages over the highest saddle": {"100 °C": {"r²SCAN": -34.9, "PBEsol": -31.4, "RPBE": -28.4, "optB86b-vdW": -29.1}, "400 °C": {"r²SCAN": -13.8, "PBEsol": -11.9, "RPBE": -10.2, "optB86b-vdW": -10.6}, "800 °C": {"r²SCAN": -4.0, "PBEsol": -2.8, "RPBE": -1.8, "optB86b-vdW": -2.0}}}, "the lowest form, in r²SCAN": {"form": "The guest is on a site of Ni, 0.01 Å from its centre. An atom of Ni (2.8 Å from the guest) lies off the sites, 2.35 Å from an atom of Si.", "guest's nearest atoms' distances, Å": {"Si": [2.42, 2.42, 2.42, 2.42, 2.45, 2.45, 2.45, 2.45], "Ni": [2.81]}, "guest's Bader charge, e": -2.28, "guest's Bader volume, Å³": 22.2, "guest's moment, μB": 0.0, "relaxation volume, Å³": 12.4, "atoms around the guest (x y z from it, Å)": "Si 1.40 1.39 1.40; Si 1.40 1.39 -1.40; Si -1.40 1.39 1.40; Si -1.40 1.39 -1.40; Si 1.44 -1.37 1.44; Si -1.44 -1.37 -1.44; Si 1.44 -1.38 -1.44; Si -1.44 -1.37 1.44; Ni -0.02 -2.81 0.00"}, "the highest saddle, in r²SCAN": {"on a hop in which": "the guest moves 2.25 Å and an atom of Si moves 1.94 Å", "guest's nearest atoms' distances, Å": {"Si": [2.24, 2.31, 2.31, 2.39], "Ni": [2.46, 2.53, 2.53]}, "guest's Bader charge, e": -1.92, "guest's Bader volume, Å³": 20.6, "guest's moment, μB": 0.0, "relaxation volume, Å³": 18.6, "atoms around the guest (x y z from it, Å)": "Si 1.58 1.58 -0.24; Si -2.10 0.71 0.64; Si 0.71 -2.10 0.64; Si 0.59 0.58 -2.24; Ni -0.84 -0.84 2.16; Ni -0.80 2.24 -0.85; Ni 2.24 -0.81 -0.85; Si -2.06 -2.06 0.61; Si -2.04 0.68 -2.10; Si 0.68 -2.04 -2.10; Si 0.63 0.62 3.20; Ni 2.05 2.05 1.95"}, "path": {"about": "Energies here are r²SCAN's with the quicker settings, over form A, which is the lowest with the final ones. These hops can be repeated without end, and each round advances the guest by 2.69 Å along [0 0 1] on average.", "forms": {"A": {"energy, eV": 0.0, "form": "The guest is on a site of Ni, 0.01 Å from its centre. An atom of Ni (2.8 Å from the guest) lies off the sites, 2.35 Å from an atom of Si."}, "B": {"energy, eV": 1.73, "form": "The guest lies off the sites, 2.33 Å from the nearest."}, "C": {"energy, eV": 2.81, "form": "The guest is on a site of Si, 0.28 Å from its centre. An atom of Si lies off the sites, 2.27 Å from the guest."}}, "hops": [{"from": "B", "to": "C", "in which": "the guest moves 2.25 Å and an atom of Si moves 1.94 Å", "top, eV": 3.5}, {"from": "C", "to": "B", "in which": "the guest moves 2.25 Å and an atom of Si moves 1.94 Å", "top, eV": 3.5}]}, "run_times": ["r²SCAN relaxation of the perfect supercell, in our DFT code (192 atoms): 103 s on 16 vCPUs (AMD EPYC).", "r²SCAN single points at the full cutoff, on the fine mesh with a search for lower electronic states, and on the coarse mesh, in our DFT code, 3 runs (192 to 193 atoms): 68 to 89 s each on one H100.", "single points in PBEsol, RPBE, optB86b-vdW, in our DFT code, 2 runs (192 to 193 atoms): 13 to 25 s each on one H100.", "relaxations of a reference crystal or molecule in each functional, in our DFT code, 8 runs (1 to 8 atoms): 8 to 32 s each on 8 vCPUs (AMD EPYC, AMD EPYC 9755, Intel Xeon Platinum 8488C).", "a search for forms and paths with the learned potential PET-MAD-S 1.6, which only proposes structures, 2 runs (193 atoms): 2,517 to 3,195 s each on 16 vCPUs (Intel Xeon).", "a stretch of the search for the lowest path, which is many r²SCAN relaxations and elastic bands, in our DFT code, 2 runs (193 atoms): 162 to 426 s each on one H100.", "a search for forms and paths with the learned potential PET-OMat-S 1.0, which only proposes structures (193 atoms): 3,160 s on 8 vCPUs (Intel Xeon)."]}